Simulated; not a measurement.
{"formula": "UZrRh6", "space_group": "P4/mmm", "property": "orbital make-up of the electronic states", "method": {"name": "r²SCAN, with Löwdin's projections of the states", "program": "our DFT code", "known_error": "In our tests on 61 crystals, our DFT code and VASP agreed within 0.05 eV on a centre and 1 point on a share nine times in ten, but another choice of orbitals often changes a share by 10 to 60% of itself, and typically moves a centre by 0.1 eV, or by 0.3 for an early metal's d and 0.7 for a metal's p."}, "notes": ["Our DFT code projects the states on free atoms' orbitals, made orthogonal by Löwdin's method, and our own script averages over energy, so counts and shares are approximate.", "A shell's centre is the mean energy of the middle 80% of its filled states, over all its element's atoms, and its marks are the means around their 10% and 90% points. Its count includes its share of the bonds, so a formally empty shell has one too.", "Energies are from the Fermi level, and states are counted down to −12 eV, or −17 for U 6d and Zr 4d. A shell may have gaps between its marks, so its centre is a mean and needn't be a level. Weight in a distant band can pull a mark far out, and the centre too.", "In reality the 5f states of U are much changed by spin–orbit coupling and by correlation, which are left out, so their figures are only a rough guide.", "Densities of states are of both spins, and are converged to about 5%, except beside narrow peaks and in dips. Those at the Fermi level are averaged over about 0.1 eV, so beside a steep edge they take in its tail.", "The rest of the states lies in shells that aren't named, such as most elements' outer s, or in no orbital, as between the atoms. Most metals' empty p shells aren't projected on, so their neighbours' counts and shares take in part of that weight.", "The d shell of U is wide enough to take in part of the neighbours' states, so its weight in the filled states and at the Fermi level can be too high.", "The remaining notes are on the crystal's structure and ground state.", "DFT can miss strong correlation in the 5f bands of uranium, so the real states at the Fermi level may be quite different."], "structure": {"cell": {"a": 5.589, "c": 3.964}, "sites": [["U", "1a", 0, 0, 0], ["Zr", "1c", 0.5, 0.5, 0], ["Rh", "2f", 0, 0.5, 0], ["Rh", "4k", 0.2457, 0.2457, 0.5]], "relaxed_in": "r²SCAN", "starting_structure": "a guess, made by putting other elements into another crystal's structure, and relaxing or resizing it with learned potentials"}, "values": {"filled_shells": {"U 6d": {"electrons_per_atom": 3.2, "centre_eV": -3.58, "lower_mark_eV": -5.3, "upper_mark_eV": -0.9}, "U 5f": {"electrons_per_atom": 2.8, "centre_eV": -2.01, "lower_mark_eV": -4.2, "upper_mark_eV": -0.4}, "Zr 4d": {"electrons_per_atom": 2.8, "centre_eV": -2.97, "lower_mark_eV": -5.0, "upper_mark_eV": -0.7}, "Rh 4d": {"electrons_per_atom": 8.1, "centre_eV": -2.89, "lower_mark_eV": -4.8, "upper_mark_eV": -1.0}}, "states_at_the_fermi_level_per_eV_per_atom": 0.66, "mean_states_per_eV_per_atom_in_ranges_from_the_fermi_level": {"−1.5 to 0 eV": 0.96, "−0.3 to 0 eV": 0.69, "0 to 0.3 eV": 0.83, "0 to 1.5 eV": 1.44}, "shares_at_the_fermi_level_percent": {"Rh 4d": 73, "U 5f": 11, "Zr 4d": 5, "U 6d": 4, "the rest": 8}, "states_at_the_fermi_level_per_eV_per_atom_of_its_element": {"U 6d": 0.19, "U 5f": 0.57, "Zr 4d": 0.24, "Rh 4d": 0.64}}, "ground_state": {"method": "r²SCAN", "program": "our DFT code", "energy_above_hull_meV_per_atom": 0, "magnetic_order": "none"}, "notes_on_the_results": {"notes": ["Within 1.5 eV of the Fermi level the density of states, per eV and atom and averaged over about 0.1 eV, is highest (4.08) at +0.95 eV. It stays above half of that from +0.78 to +1.13 eV. Within 1.5 eV of the Fermi level it is lowest (0.20) at the upper end of that range."]}, "run_times": {"this_property": ["Our DFT code, r²SCAN single point with density of states (8 atoms, 441 k-points, 2,448-point k-mesh for the density of states): 19 s on 16 vCPUs (Intel Xeon)."]}}